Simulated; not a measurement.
{"material": "Fm-3m HfO₂(111) on Pn-3m SiC₂N₄(111)", "family": "junctions of semiconductors and insulators", "design": {"substrate": "SiC2N4", "film": "HfO2 Fm-3m", "fit": 1}, "method": "One abrupt interface between two stoichiometric slabs in vacuum, at 0 K, with the film strained to the substrate. Indices are on the axes of each space group's standard setting. Each crystal was relaxed beforehand in r²SCAN+rVV10 in VASP. The learned potential PET-MAD ranked its faces and endings, and with D3 chose the arrangement, and but for magnetic metals and some other magnets set the film's thinning and inner displacements and each slab's far face, which DFT holds as they are. r²SCAN+rVV10 in our DFT code (PAW, 480 eV, dipole correction) relaxed up to 6 Å on each side of the interface, and the same atoms of each slab alone, for up to three pairs of endings. The values are those of the pair with the highest work of separation less the cost of its two cuts, which is the potential's less what the bare slabs gain in DFT. That pair's bare substrate is then looked up in a table, made once beforehand, of the slabs that this library's calculations relaxed for the same cut of that face. The lowest in the same cell and on the same k-mesh is taken, unless one on another mesh, or in a smaller cell that tiles this one, is clearly lower. Any with more paired anions is passed over. The table's slab is run as it stands, in this cell and on this k-mesh, and here it's 0.52 J/m² lower than the search's own. So the work of separation, the substrate's bare levels and the dipole are that slab's. The bare film is the search's own, and may not be its lowest. The field that carries the joined cell's band edges to the interface is still fitted with the search's own slab. Band edges are those of the unstrained bulk crystals in HSE06, plus any spin–orbit shift, lined up by the atoms' potentials in each slab's middle, and followed to the interface along any field there. The spin–orbit shifts of HfO₂ are from r²SCAN in VASP.", "check_against_measurements": {"summary": "The valence offsets were compared with published measurements on 103 pairs, whatever face was measured, and the conduction offsets on 40, many of them derived from measured gaps. They were 0.91 and 0.93 eV off (root mean square). Half of the valence offsets were within 0.38 eV, but 19 missed by over 1 eV, and the worst by 3.9 eV. Sorted afterwards, those with a face that is said to be made neutral by a partly filled plane, or with a warning of a field, did no better than predicting no change, and those with a gap of over 6 eV were about 1.2 eV off. The work and the dipole are unchecked. About a fifth of the library was added after this comparison: most of its magnets, ordered alloys and semimetals, every crystal of over 24 atoms, and those with Pr, Nd or a noble gas.", "properties": {"valence offset": {"bar": "missed, with a mean error in a change of 0.92 eV, against a bar of 0.35 and 1.76 for predicting no change", "least_change_taken_as_resolved": "0.95 eV"}, "conduction offset": {"bar": "missed, with a mean error in a change of 0.70 eV, against a bar of 0.35 and 1.42 for predicting no change", "least_change_taken_as_resolved": "0.95 eV"}}}, "known_limit": "Our DFT code often warns that a k-mesh, which is shifted off Γ, lacks the crystal's symmetry. For 107 bulk crystals with that warning, the HSE06 gaps were within 0.1 eV of VASP's. Its effect on the slabs is untested.", "warnings": ["Nothing tests how far the two crystals would react in time, or whether this interface could be grown. Other faces, endings or oxygen contents can give very different values."], "caution": "Some of these results are doubtful; see the notes after them.", "substrate": {"formula": "SiC2N4", "space_group": "Pn-3m", "lattice_lengths_A": [6.639, 6.639, 6.639], "face": "(111)", "cells_in_the_ending": 1, "outer_planes_before_relaxing": "SiN, N₃ at 0.8 Å, C₄ at 1.2 Å, N₃ at 1.6 Å", "on_the_relaxed_bare_face": "each element's outermost atom lies at a depth of 0.0 Å for N, 0.4 Å for C and 0.8 Å for Si", "hse06_gap_eV": 5.56, "r2scan_rvv10_gap_without_spin_orbit_coupling_eV": 4.79, "spin_orbit_coupling_included": false, "bare_ionisation_energy_eV": null, "bare_electron_affinity_eV": null}, "film": {"formula": "HfO2", "space_group": "Fm-3m", "lattice_lengths_A": [5.038, 5.038, 5.038], "face": "(111)", "cells_in_the_ending": 1, "outer_planes_before_relaxing": "O, Hf at 0.7 Å, O at 1.5 Å, O at 2.9 Å", "on_the_relaxed_bare_face": "each element's outermost atom lies at a depth of 0.0 Å for O and 0.8 Å for Hf", "note": "The lattice lengths are the unstrained crystal's, and the bare levels the strained film's.", "hse06_gap_eV": 5.43, "r2scan_rvv10_gap_without_spin_orbit_coupling_eV": 4.29, "spin_orbit_coupling_included": true, "bare_ionisation_energy_eV": 7.89, "bare_electron_affinity_eV": 2.45}, "fit": "7 cells of HfO₂(111) on 1 of SiC₂N₄(111), with [12-3] along [10-1], in 76.4 Å² and 217 atoms; the film is strained by −0.4% and −0.4% in the plane and +0.6% along its normal", "values": {"valence_offset_eV": -1.11, "conduction_offset_eV": -1.24, "work_of_separation_J_per_m2": 0.8, "shortest_distance_across_A": 1.63, "interface_dipole_eV": null, "alignment": "staggered (type II), with the lower conduction edge in HfO₂ and the higher valence edge in SiC₂N₄"}, "standard_errors": {}, "definitions": {"valence_offset_eV": "The film's valence edge less the substrate's.", "conduction_offset_eV": "The film's conduction edge less the substrate's.", "work_of_separation_J_per_m2": "The energy to part the interface into two relaxed slabs, with the film still strained.", "shortest_distance_across_A": "The shortest distance between an atom of the substrate and one of the film.", "interface_dipole_eV": "How far joining raises the film's levels against the substrate's, from where a common vacuum level puts them."}, "search": ["the learned potential PET-MAD, with D3's dispersion, relaxed 32 placings, and has a work of separation of 1.39 J/m² for this one, against its own bare slabs", "SiC₂N₄ ends, before relaxing and in one cell of its face, in SiN, N₃ at 0.8 Å, C₄ at 1.2 Å, N₃ at 1.6 Å", "HfO₂ ends, before relaxing and in one cell of its face, in O, Hf at 0.7 Å, O at 1.5 Å, O at 2.9 Å"], "other_endings": [], "bonding": "shortest distance across 1.63 Å (O–Si, the film's atom first); contacts within 1.17 times their covalent radii and 0.7 Å of both atoms' shortest: O–Si 1.3 per nm² at 1.63 Å, Hf–N 1.3 per nm² at 2.01 Å", "structure": {"cell_A": [[9.39, 0.0, 0.0], [-4.695, 8.132, 0.0], [0.0, 0.0, 51.84]], "symbols": "N Si N N N C C C C N N N Si N N Si N N N C C C C N N N Si N N Si N N N C C C C N N N Si N N Si N N N C C C C N N N Si N N Si N N N C C C C N N N Si N O Hf O O Hf O O Hf O O Hf O O Hf O O Hf O O Hf O O Hf O O Hf O O Hf O O Hf O O Hf O O Hf O O Hf O O Hf O O Hf O O Hf O O Hf O O Hf O O Hf O O Hf O O Hf O O Hf O O Hf O O Hf O O Hf O O Hf O O Hf O O Hf O O Hf O O Hf O O Hf O O Hf O O Hf O O Hf O O Hf O O Hf O O Hf O O Hf O O Hf O O Hf O O Hf O O Hf O O Hf O O Hf O O Hf O O Hf O O Hf O O Hf O", "substrate_atoms": 70, "positions_from_the_learned_potential_A": [[8.86, 0.62, 6.74], [-0.16, 5.29, 8.14], [1.47, 5.18, 8.11], [-1.08, 3.93, 7.92], [-0.88, 6.76, 8.14], [9.13, 0.3, 7.86], [2.37, 4.34, 8.21], [7.15, 3.52, 8.01], [-0.58, 7.96, 8.26], [3.31, 3.6, 8.26], [6.02, 3.11, 8.05], [4.3, 0.99, 8.36], [4.57, 2.59, 8.82], [-4.64, 8.08, 9.02], [4.73, 2.71, 10.46], [-4.69, 8.13, 10.65], [-3.33, 7.33, 11.29], [3.33, 7.34, 11.29], [0.01, 1.57, 11.32], [4.69, 2.71, 11.68], [-2.35, 6.78, 11.68], [2.35, 6.78, 11.68], [-0.0, 2.71, 11.68], [-1.37, 6.21, 12.08], [1.37, 6.21, 12.08], [-0.0, 3.84, 12.08], [0.0, 5.42, 12.64], [4.69, 2.71, 12.88], [0.0, 5.42, 14.31], [4.69, 2.71, 14.55], [6.06, 1.92, 15.11], [3.33, 1.92, 15.11], [4.69, 4.29, 15.11], [0.0, 5.42, 15.51], [7.04, 1.36, 15.51], [2.35, 1.36, 15.51], [4.69, 5.42, 15.51], [8.02, 0.79, 15.91], [1.37, 0.79, 15.91], [4.69, 6.55, 15.91], [0.0, 0.0, 16.47], [0.0, 5.42, 16.71], [0.0, 0.0, 18.14], [-0.0, 5.42, 18.39], [1.37, 4.63, 18.94], [-1.37, 4.63, 18.94], [0.0, 7.0, 18.94], [0.0, 0.0, 19.34], [2.35, 4.07, 19.34], [-2.35, 4.07, 19.34], [4.69, -0.0, 19.34], [3.33, 3.52, 19.74], [6.05, 3.51, 19.71], [4.68, 1.15, 19.68], [4.69, 2.71, 20.27], [9.38, 0.0, 20.55], [4.72, 2.64, 21.92], [-0.02, 0.06, 22.22], [-3.42, 7.28, 22.83], [3.23, 7.52, 22.79], [0.1, 1.66, 22.76], [4.67, 2.77, 23.11], [-2.31, 6.92, 23.1], [2.36, 6.75, 23.09], [-0.13, 2.79, 23.08], [-1.18, 6.58, 23.38], [1.5, 5.96, 23.39], [-0.38, 3.93, 23.39], [-0.02, 5.48, 23.96], [4.63, 2.88, 24.3], [0.62, 3.63, 45.1], [1.95, 5.18, 44.3], [-0.06, 5.57, 43.56], [1.96, 5.18, 42.16], [-0.06, 5.57, 41.41], [0.61, 3.63, 40.67], [-0.06, 5.57, 39.21], [0.61, 3.63, 38.47], [1.96, 5.18, 37.74], [0.61, 3.63, 36.28], [1.96, 5.18, 35.55], [-0.06, 5.57, 34.81], [1.96, 5.18, 33.36], [-0.06, 5.57, 32.62], [0.61, 3.63, 31.88], [-0.06, 5.57, 30.33], [0.61, 3.63, 29.68], [2.08, 5.15, 28.94], [0.52, 3.8, 27.54], [2.07, 5.1, 26.84], [-0.04, 5.49, 25.59], [-2.07, 5.96, 45.1], [-0.73, 7.5, 44.3], [-2.74, 7.89, 43.56], [-0.73, 7.5, 42.16], [-2.74, 7.89, 41.41], [-2.07, 5.95, 40.67], [-2.74, 7.89, 39.21], [-2.07, 5.96, 38.47], [-0.73, 7.51, 37.74], [-2.07, 5.96, 36.28], [-0.73, 7.51, 35.55], [-2.74, 7.89, 34.81], [-0.73, 7.51, 33.36], [-2.74, 7.89, 32.62], [-2.07, 5.96, 31.88], [-2.8, 7.87, 30.39], [-2.07, 5.96, 29.67], [-0.75, 7.63, 28.95], [-1.85, 5.96, 27.53], [-0.73, 7.66, 26.85], [-2.75, 7.94, 26.05], [6.65, 2.47, 45.1], [-1.4, 4.01, 44.3], [5.98, 4.41, 43.56], [-1.4, 4.02, 42.16], [5.97, 4.41, 41.41], [6.65, 2.47, 40.67], [5.98, 4.41, 39.21], [6.65, 2.47, 38.47], [-1.4, 4.02, 37.74], [6.65, 2.47, 36.28], [-1.4, 4.02, 35.55], [5.98, 4.41, 34.81], [-1.4, 4.02, 33.36], [5.98, 4.41, 32.62], [6.65, 2.47, 31.88], [6.02, 4.47, 30.47], [6.59, 2.47, 29.71], [-1.5, 3.94, 28.95], [6.46, 2.52, 27.41], [-1.51, 3.95, 26.85], [6.11, 4.6, 25.92], [-0.05, 0.15, 45.1], [1.28, 1.69, 44.3], [-0.73, 2.08, 43.56], [1.29, 1.7, 42.16], [-0.73, 2.08, 41.41], [-0.06, 0.15, 40.67], [-0.73, 2.08, 39.21], [-0.06, 0.15, 38.47], [1.28, 1.7, 37.74], [-0.06, 0.15, 36.28], [1.28, 1.7, 35.55], [-0.73, 2.08, 34.81], [1.28, 1.7, 33.36], [-0.73, 2.08, 32.62], [-0.06, 0.15, 31.88], [-0.69, 2.04, 30.38], [-0.05, 0.15, 29.69], [1.37, 1.76, 28.85], [-0.06, 0.15, 27.59], [1.26, 1.72, 26.78], [-0.76, 2.05, 26.06], [3.97, 4.79, 45.1], [5.31, 6.34, 44.3], [3.3, 6.73, 43.56], [5.31, 6.34, 42.16], [3.29, 6.73, 41.41], [3.97, 4.79, 40.67], [3.3, 6.73, 39.21], [3.97, 4.79, 38.47], [5.31, 6.34, 37.74], [3.97, 4.79, 36.28], [5.31, 6.34, 35.55], [3.3, 6.73, 34.81], [5.31, 6.34, 33.36], [3.3, 6.73, 32.62], [3.97, 4.79, 31.88], [3.32, 6.79, 30.38], [4.0, 4.74, 29.71], [5.33, 6.23, 28.84], [4.01, 4.6, 27.41], [5.34, 6.35, 26.78], [3.34, 6.72, 26.06], [3.3, 1.31, 45.1], [4.64, 2.85, 44.3], [2.63, 3.24, 43.56], [4.64, 2.86, 42.16], [2.62, 3.24, 41.41], [3.3, 1.31, 40.67], [2.63, 3.25, 39.21], [3.3, 1.31, 38.47], [4.64, 2.86, 37.74], [3.3, 1.31, 36.28], [4.64, 2.86, 35.55], [2.63, 3.25, 34.81], [4.64, 2.86, 33.36], [2.63, 3.25, 32.62], [3.3, 1.31, 31.88], [2.55, 3.25, 30.47], [3.32, 1.36, 29.71], [4.64, 2.86, 29.23], [3.44, 1.45, 27.42], [4.64, 2.87, 26.32], [2.39, 3.25, 25.91], [1.29, 7.12, 45.1], [7.32, 0.53, 44.3], [5.31, 0.92, 43.56], [7.32, 0.53, 42.16], [5.3, 0.92, 41.41], [1.28, 7.12, 40.67], [5.31, 0.92, 39.21], [1.28, 7.12, 38.47], [7.32, 0.54, 37.74], [1.28, 7.12, 36.28], [7.32, 0.54, 35.55], [5.31, 0.92, 34.81], [7.32, 0.54, 33.36], [5.31, 0.92, 32.62], [1.28, 7.12, 31.88], [5.34, 0.86, 30.47], [1.29, 7.12, 29.67], [7.22, 0.57, 28.84], [1.17, 6.94, 27.52], [7.31, 0.5, 26.78], [5.42, 0.72, 25.91]], "relaxed_positions_A": [[8.86, 0.62, 6.74], [-0.16, 5.29, 8.14], [1.47, 5.18, 8.11], [-1.08, 3.93, 7.92], [-0.88, 6.76, 8.14], [9.13, 0.3, 7.86], [2.37, 4.34, 8.21], [7.15, 3.52, 8.01], [-0.58, 7.96, 8.26], [3.31, 3.6, 8.26], [6.02, 3.11, 8.05], [4.3, 0.99, 8.36], [4.57, 2.59, 8.82], [-4.64, 8.08, 9.02], [4.73, 2.71, 10.46], [-4.69, 8.13, 10.65], [-3.33, 7.33, 11.29], [3.33, 7.34, 11.29], [0.01, 1.57, 11.32], [4.69, 2.71, 11.68], [-2.35, 6.78, 11.68], [2.35, 6.78, 11.68], [0.0, 2.71, 11.68], [-1.37, 6.21, 12.08], [1.37, 6.21, 12.08], [0.0, 3.84, 12.08], [0.0, 5.42, 12.64], [4.69, 2.71, 12.88], [0.0, 5.42, 14.31], [4.69, 2.71, 14.55], [6.06, 1.92, 15.11], [3.33, 1.92, 15.11], [4.69, 4.29, 15.11], [0.0, 5.42, 15.51], [7.04, 1.36, 15.51], [2.35, 1.36, 15.51], [4.69, 5.42, 15.51], [8.02, 0.79, 15.91], [1.37, 0.79, 15.91], [4.69, 6.55, 15.91], [0.0, 0.0, 16.47], [0.0, 5.42, 16.71], [0.0, 0.0, 18.14], [0.0, 5.42, 18.39], [1.37, 4.63, 18.94], [-1.37, 4.63, 18.94], [0.0, 7.0, 18.94], [0.0, 0.0, 19.34], [2.35, 4.07, 19.34], [-2.35, 4.07, 19.34], [4.69, 0.0, 19.34], [3.33, 3.51, 19.74], [6.06, 3.51, 19.73], [4.69, 1.14, 19.69], [4.7, 2.71, 20.29], [9.39, 0.01, 20.55], [4.72, 2.63, 21.94], [-0.04, 0.08, 22.22], [-3.43, 7.36, 22.87], [3.23, 7.53, 22.81], [0.04, 1.68, 22.75], [4.67, 2.78, 23.14], [-2.33, 6.98, 23.16], [2.36, 6.77, 23.13], [-0.17, 2.82, 23.07], [-1.22, 6.62, 23.47], [1.49, 6.0, 23.47], [-0.4, 3.96, 23.41], [-0.04, 5.51, 23.98], [4.63, 2.9, 24.33], [0.61, 3.64, 45.11], [1.95, 5.18, 44.31], [-0.06, 5.57, 43.57], [1.95, 5.18, 42.17], [-0.06, 5.57, 41.42], [0.61, 3.63, 40.68], [-0.06, 5.57, 39.22], [0.61, 3.64, 38.48], [1.95, 5.18, 37.75], [0.61, 3.64, 36.29], [1.95, 5.18, 35.56], [-0.06, 5.57, 34.82], [1.95, 5.18, 33.36], [-0.06, 5.57, 32.63], [0.61, 3.64, 31.89], [-0.06, 5.57, 30.34], [0.61, 3.63, 29.68], [2.07, 5.15, 28.96], [0.52, 3.8, 27.56], [2.06, 5.11, 26.84], [-0.04, 5.49, 25.61], [-2.07, 5.96, 45.11], [-0.73, 7.5, 44.31], [-2.74, 7.89, 43.57], [-0.73, 7.51, 42.17], [-2.75, 7.89, 41.42], [-2.07, 5.96, 40.68], [-2.74, 7.9, 39.22], [-2.07, 5.96, 38.48], [-0.73, 7.51, 37.75], [-2.07, 5.96, 36.29], [-0.73, 7.51, 35.56], [-2.74, 7.9, 34.82], [-0.73, 7.51, 33.36], [-2.74, 7.9, 32.63], [-2.07, 5.96, 31.89], [-2.8, 7.88, 30.4], [-2.07, 5.96, 29.67], [-0.75, 7.63, 28.96], [-1.86, 5.96, 27.54], [-0.73, 7.66, 26.85], [-2.76, 7.94, 26.08], [6.65, 2.47, 45.11], [-1.4, 4.02, 44.31], [5.98, 4.41, 43.57], [-1.4, 4.02, 42.17], [5.97, 4.41, 41.42], [6.65, 2.47, 40.68], [5.98, 4.41, 39.22], [6.65, 2.47, 38.48], [-1.4, 4.02, 37.75], [6.65, 2.47, 36.29], [-1.4, 4.02, 35.56], [5.98, 4.41, 34.82], [-1.4, 4.02, 33.36], [5.98, 4.41, 32.63], [6.65, 2.47, 31.89], [6.02, 4.47, 30.48], [6.59, 2.47, 29.7], [-1.49, 3.94, 28.96], [6.47, 2.52, 27.43], [-1.51, 3.96, 26.85], [6.1, 4.6, 25.95], [-0.06, 0.15, 45.11], [1.28, 1.69, 44.31], [-0.73, 2.08, 43.57], [1.28, 1.7, 42.17], [-0.73, 2.08, 41.42], [-0.06, 0.15, 40.68], [-0.73, 2.09, 39.22], [-0.06, 0.15, 38.48], [1.28, 1.7, 37.75], [-0.06, 0.15, 36.29], [1.28, 1.7, 35.56], [-0.73, 2.09, 34.82], [1.28, 1.7, 33.36], [-0.73, 2.09, 32.63], [-0.06, 0.15, 31.89], [-0.69, 2.04, 30.39], [-0.06, 0.15, 29.68], [1.36, 1.76, 28.87], [-0.06, 0.15, 27.6], [1.26, 1.73, 26.79], [-0.76, 2.05, 26.07], [3.97, 4.8, 45.11], [5.3, 6.34, 44.31], [3.3, 6.73, 43.57], [5.31, 6.34, 42.17], [3.29, 6.73, 41.42], [3.97, 4.8, 40.68], [3.3, 6.73, 39.22], [3.97, 4.8, 38.48], [5.31, 6.35, 37.75], [3.97, 4.8, 36.29], [5.31, 6.35, 35.56], [3.3, 6.73, 34.82], [5.31, 6.35, 33.36], [3.3, 6.73, 32.63], [3.97, 4.8, 31.89], [3.32, 6.79, 30.4], [4.0, 4.75, 29.71], [5.33, 6.25, 28.86], [4.01, 4.62, 27.43], [5.34, 6.36, 26.78], [3.34, 6.72, 26.08], [3.3, 1.31, 45.11], [4.63, 2.86, 44.31], [2.63, 3.25, 43.57], [4.64, 2.86, 42.17], [2.62, 3.25, 41.42], [3.3, 1.31, 40.68], [2.62, 3.25, 39.22], [3.3, 1.31, 38.48], [4.64, 2.86, 37.75], [3.3, 1.31, 36.29], [4.64, 2.86, 35.56], [2.62, 3.25, 34.82], [4.64, 2.86, 33.36], [2.62, 3.25, 32.63], [3.3, 1.31, 31.89], [2.55, 3.26, 30.48], [3.32, 1.37, 29.71], [4.64, 2.86, 29.22], [3.43, 1.44, 27.44], [4.64, 2.87, 26.34], [2.4, 3.25, 25.95], [1.29, 7.12, 45.11], [7.32, 0.53, 44.31], [5.31, 0.92, 43.57], [7.32, 0.54, 42.17], [5.3, 0.92, 41.42], [1.28, 7.12, 40.68], [5.31, 0.93, 39.22], [1.28, 7.12, 38.48], [7.32, 0.54, 37.75], [1.28, 7.12, 36.29], [7.32, 0.54, 35.56], [5.31, 0.93, 34.82], [7.32, 0.54, 33.36], [5.31, 0.93, 32.63], [1.28, 7.12, 31.89], [5.34, 0.86, 30.48], [1.28, 7.12, 29.67], [7.22, 0.56, 28.86], [1.17, 6.94, 27.53], [7.3, 0.51, 26.78], [5.41, 0.73, 25.94]], "largest_force_eV_per_A": 0.177}, "notes_on_the_results": {"warnings": ["Alone, the slab of SiC₂N₄ has states deep in its gap, as a face that isn't fully reconstructed does. Its bare levels, the dipole and the work may therefore be far from a real surface's, and so may the line-up where the crystals hardly bond.", "Alone, the slab of SiC₂N₄ has rearranged, moving an atom of N by 3.1 Å. Its bare levels are that slab's, and the work is measured against it.", "The method joins the film to the table's slab again only where under 0.5 J/m² of work is left, so this joined cell is the search's own, and may not be the lowest. A lower one would have a higher work, and could have another line-up and dipole.", "The comparison with measurements had each search's own bare slabs and joined cell, so it doesn't test a work that is found this way."], "why_null": "Values of bare_ionisation_energy_eV, bare_electron_affinity_eV and interface_dipole_eV that aren't known to be sound are left out."}, "run_times": ["structure search with the learned potential PET-MAD and D3 (217 atoms): 998 s on 16 vCPUs (AMD EPYC).", "r²SCAN+rVV10 potentials and edges of a bulk crystal in our DFT code, 2 runs (3 to 14 atoms): 5 to 7 s each on 16 vCPUs (AMD EPYC, Intel Xeon).", "HSE06 band edges of a bulk crystal in our DFT code, 2 runs (3 to 14 atoms): 7 to 8 s each on 16 vCPUs (AMD EPYC, Intel Xeon).", "r²SCAN+rVV10 relaxation of a slab in our DFT code, 3 runs (70 to 217 atoms): 94 to 1,119 s each on 16 vCPUs (AMD EPYC).", "r²SCAN+rVV10 single point of a slab in our DFT code (217 atoms): 268 s on 60 vCPUs (AMD EPYC).", "r²SCAN+rVV10 single point of a slab in our DFT code, 2 runs (70 to 147 atoms): 59 to 84 s each on 16 vCPUs (AMD EPYC, Intel Xeon).", "r²SCAN+rVV10 single point of the table's slab in our DFT code (70 atoms): 31 s on 16 vCPUs (AMD EPYC).", "HSE06 band edges of SiC₂N₄, at listed points and over the zone, in our DFT code (14 atoms): 13 s on 16 vCPUs (AMD EPYC).", "HSE06 band edges of HfO₂, at listed points and over the zone, in our DFT code (3 atoms): 7 s on 16 vCPUs (Intel Xeon)."]}